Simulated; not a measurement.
{"material": "F-43m InAs(110) on R-3c LaAlO₃(11-20)", "family": "junctions of semiconductors and insulators", "design": {"substrate": "LaAlO3", "film": "InAs", "fit": 1}, "method": "One abrupt interface between two stoichiometric slabs in vacuum, at 0 K, with the film strained to the substrate. Indices are on the axes of each space group's standard setting. Each crystal was relaxed beforehand in r²SCAN+rVV10 in VASP. The learned potential PET-MAD ranked its faces and endings, and with D3 chose the arrangement, and but for magnetic metals and some other magnets set the film's thinning and inner displacements and each slab's far face, which DFT holds as they are. r²SCAN+rVV10 in our DFT code (PAW, 480 eV, dipole correction) relaxed up to 6 Å on each side of the interface, and the same atoms of each slab alone, for up to three pairs of endings. The values are those of the pair with the highest work of separation less the cost of its two cuts, which is the potential's less what the bare slabs gain in DFT. Band edges are those of the unstrained bulk crystals in HSE06, plus any spin–orbit shift from r²SCAN in VASP, lined up by the atoms' potentials in each slab's middle, and followed to the interface along any field there.", "check_against_measurements": {"summary": "The valence offsets were compared with published measurements on 103 pairs, whatever face was measured, and the conduction offsets on 40, many of them derived from measured gaps. They were 0.91 and 0.93 eV off (root mean square). Half of the valence offsets were within 0.38 eV, but 19 missed by over 1 eV, and the worst by 3.9 eV. Sorted afterwards, those with a face that is said to be made neutral by a partly filled plane, or with a warning of a field, did no better than predicting no change, and those with a gap of over 6 eV were about 1.2 eV off. The work and the dipole are unchecked. About a fifth of the library was added after this comparison: most of its magnets, ordered alloys and semimetals, every crystal of over 24 atoms, and those with Pr, Nd or a noble gas.", "properties": {"valence offset": {"bar": "missed, with a mean error in a change of 0.92 eV, against a bar of 0.35 and 1.76 for predicting no change", "least_change_taken_as_resolved": "0.95 eV"}, "conduction offset": {"bar": "missed, with a mean error in a change of 0.70 eV, against a bar of 0.35 and 1.42 for predicting no change", "least_change_taken_as_resolved": "0.95 eV"}}}, "known_limit": "Our DFT code often warns that a k-mesh, which is shifted off Γ, lacks the crystal's symmetry. For 107 bulk crystals with that warning, the HSE06 gaps were within 0.1 eV of VASP's. Its effect on the slabs is untested.", "warnings": ["Nothing tests how far the two crystals would react in time, or whether this interface could be grown. Other faces, endings or oxygen contents can give very different values."], "caution": "Some of these results are doubtful; see the notes after them.", "substrate": {"formula": "LaAlO3", "space_group": "R-3c", "lattice_lengths_A": [5.35, 5.35, 13.066], "face": "(11-20)", "cells_in_the_ending": 1, "outer_planes_before_relaxing": "O₂, La₂Al₂O at 1.2 Å, O at 1.4 Å, O₄ at 2.6 Å (the cut goes through a plane of O₄, and leaves it partly filled, with O₂)", "on_the_relaxed_bare_face": "each element's outermost atom lies at a depth of 0.0 Å for O, 0.9 Å for La and 1.1 Å for Al", "hse06_gap_eV": 5.24, "r2scan_rvv10_gap_without_spin_orbit_coupling_eV": 4.34, "spin_orbit_coupling_included": true, "bare_ionisation_energy_eV": 7.54, "bare_electron_affinity_eV": 2.3}, "film": {"formula": "InAs", "space_group": "F-43m", "lattice_lengths_A": [6.088, 6.088, 6.088], "face": "(110)", "cells_in_the_ending": 1, "outer_planes_before_relaxing": "InAs, InAs at 2.2 Å", "on_the_relaxed_bare_face": "each element's outermost atom lies at a depth of 0.0 Å for As and 0.7 Å for In", "note": "The lattice lengths are the unstrained crystal's, and the bare levels the strained film's.", "hse06_gap_eV": 0.29, "r2scan_rvv10_gap_without_spin_orbit_coupling_eV": 0.12, "spin_orbit_coupling_included": true, "bare_ionisation_energy_eV": 5.16, "bare_electron_affinity_eV": 4.86}, "fit": "3 cells of InAs(110) on 2 of LaAlO₃(11-20), with [1-1-2] along [2-201], in 80.7 Å² and 206 atoms; the film is strained by +1.5% and +1.2% in the plane and −0.8% along its normal", "values": {"valence_offset_eV": 2.92, "conduction_offset_eV": -2.03, "work_of_separation_J_per_m2": 0.79, "shortest_distance_across_A": 2.17, "interface_dipole_eV": 0.54, "alignment": "straddling (type I), with the lower conduction edge in InAs and the higher valence edge in InAs"}, "standard_errors": {}, "definitions": {"valence_offset_eV": "The film's valence edge less the substrate's.", "conduction_offset_eV": "The film's conduction edge less the substrate's.", "work_of_separation_J_per_m2": "The energy to part the interface into two relaxed slabs, with the film still strained.", "shortest_distance_across_A": "The shortest distance between an atom of the substrate and one of the film.", "interface_dipole_eV": "How far joining raises the film's levels against the substrate's, from where a common vacuum level puts them."}, "search": ["the learned potential PET-MAD, with D3's dispersion, relaxed 32 placings of 3 pairs of endings, and has a work of separation of 0.88 J/m² for this one", "LaAlO₃ ends, before relaxing and in one cell of its face, in O₂, La₂Al₂O at 1.2 Å, O at 1.4 Å, O₄ at 2.6 Å (the cut goes through a plane of O₄, and leaves it partly filled, with O₂)", "InAs ends, before relaxing and in one cell of its face, in InAs, InAs at 2.2 Å"], "other_endings": ["in the same DFT with LaAlO₃ ending in O₂, La₂Al₂O at 1.4 Å, O at 1.6 Å, O₄ at 2.8 Å (the cut goes through a plane of O₄, and leaves it partly filled, with O₂), which ranks 0.08 J/m² behind: valence offset +3.09 eV, conduction offset −1.86 eV, dipole +0.61 eV and work of separation 0.82 J/m², with a bare ionisation energy of 7.64 eV for LaAlO₃ and In–O nearest across (its joined cell's furthest atom, of In, moved 0.75 Å)", "in the same DFT with LaAlO₃ ending in O₂, La₂Al₂O at 1.4 Å, O at 1.6 Å, O₄ at 2.8 Å (the cut goes through a plane of O₄, and leaves it partly filled, with O₂), which ranks 0.37 J/m² behind: valence offset +2.77 eV, conduction offset −2.19 eV, dipole +0.48 eV and work of separation 0.58 J/m², with a bare ionisation energy of 7.44 eV for LaAlO₃ and In–O nearest across (its joined cell's furthest atom, of In, moved 0.76 Å)"], "bonding": "shortest distance across 2.17 Å (In–O, the film's atom first); contacts within 1.17 times their covalent radii and 0.7 Å of both atoms' shortest: In–O 3.7 per nm² at 2.17–2.26 Å, As–La 5.0 per nm² at 3.03–3.57 Å", "structure": {"cell_A": [[-0.02, 7.558, 0.0], [-10.679, 0.0, 0.0], [0.0, 0.0, 56.0]], "symbols": "O O O La La Al Al O O O O O O La La Al Al O O O O O O La La Al Al O O O O O O La La Al Al O O O O O O La La Al Al O O O O O O La La Al Al O O O O O O La La Al Al O O O O O O La La Al Al O O O O O O La La Al Al O O O O O O La La Al Al O O O O O O La La Al Al O O O O O O La La Al Al O O O O O O La La Al Al O O O O O O La La Al Al O O O In As In As In As In As In As In As In As In As In As In As In As In As In As In As In As In As In As In As In As In As In As In As In As In As In As In As In As In As In As In As In As In As In As", "substrate_atoms": 140, "positions_from_the_learned_potential_A": [[-3.68, 3.76, 7.27], [-1.68, 0.02, 7.28], [-10.69, 5.67, 8.18], [-2.69, 5.67, 8.2], [-2.68, 1.89, 8.24], [-0.23, 7.54, 8.37], [-10.48, 3.8, 8.37], [-10.68, 1.89, 8.31], [-1.45, 3.82, 9.38], [-3.92, 7.51, 9.39], [-1.21, 7.5, 9.88], [-4.16, 3.83, 9.88], [-2.67, 1.89, 10.86], [-10.68, 1.89, 10.97], [-10.69, 5.67, 10.99], [-2.68, 3.77, 10.96], [-2.67, 0.01, 10.96], [-2.69, 5.67, 11.06], [-4.12, 0.08, 12.18], [-1.23, 3.7, 12.18], [-3.88, 3.69, 12.45], [-1.47, 0.09, 12.45], [-0.02, 5.67, 13.49], [-2.68, 5.67, 13.64], [-2.67, 1.89, 13.64], [-0.02, 7.56, 13.64], [-0.01, 3.78, 13.64], [-0.01, 1.89, 13.79], [-1.42, 3.89, 14.9], [-3.95, 7.45, 14.9], [-1.28, 7.45, 15.05], [-4.09, 3.89, 15.05], [-2.67, 1.89, 16.17], [-0.01, 1.89, 16.32], [-0.02, 5.67, 16.32], [-2.68, 3.78, 16.32], [-2.69, 7.56, 16.32], [-2.68, 5.67, 16.47], [-4.08, 0.11, 17.58], [-1.27, 3.67, 17.58], [-3.94, 3.67, 17.73], [-1.41, 0.11, 17.73], [-0.02, 5.67, 18.84], [-2.68, 5.67, 18.99], [-2.67, 1.89, 18.99], [-0.02, 7.56, 18.99], [-0.01, 3.78, 18.99], [-0.01, 1.89, 19.14], [-1.46, 3.86, 20.19], [-3.9, 7.49, 20.17], [-1.24, 7.49, 20.44], [-4.12, 3.84, 20.44], [-2.66, 1.89, 21.59], [-10.67, 1.88, 21.64], [-0.03, 5.67, 21.66], [-2.67, 3.8, 21.65], [-2.71, 7.54, 21.63], [-2.7, 5.67, 21.7], [-4.2, 0.08, 22.72], [-1.17, 3.76, 22.76], [-3.89, 3.77, 23.18], [-1.48, 7.52, 23.17], [-0.05, 5.65, 24.33], [-2.68, 5.69, 24.41], [-2.7, 1.84, 24.23], [-5.18, 0.05, 24.32], [-0.16, 3.71, 24.29], [-5.34, 1.96, 24.32], [-1.68, 3.64, 25.32], [-3.62, 0.07, 25.26], [-9.02, 3.76, 7.27], [-7.02, 0.02, 7.28], [-5.35, 5.67, 8.18], [-8.03, 5.67, 8.2], [-8.02, 1.89, 8.24], [-5.57, 7.54, 8.37], [-5.14, 3.8, 8.37], [-5.34, 1.89, 8.31], [-6.79, 3.82, 9.38], [-9.26, 7.51, 9.39], [-6.55, 7.5, 9.88], [-9.5, 3.83, 9.88], [-8.01, 1.89, 10.86], [-5.34, 1.89, 10.97], [-5.35, 5.67, 10.99], [-8.02, 3.77, 10.96], [-8.01, 0.01, 10.96], [-8.03, 5.67, 11.06], [-9.46, 0.08, 12.18], [-6.57, 3.7, 12.18], [-9.22, 3.69, 12.45], [-6.81, 0.09, 12.45], [-5.35, 5.67, 13.49], [-8.02, 5.67, 13.64], [-8.01, 1.89, 13.64], [-5.36, 7.56, 13.64], [-5.35, 3.78, 13.64], [-5.34, 1.89, 13.79], [-6.76, 3.89, 14.9], [-9.29, 7.45, 14.9], [-6.62, 7.45, 15.05], [-9.43, 3.89, 15.05], [-8.01, 1.89, 16.17], [-5.34, 1.89, 16.32], [-5.35, 5.67, 16.32], [-8.02, 3.78, 16.32], [-8.03, 7.56, 16.32], [-8.02, 5.67, 16.47], [-9.42, 0.11, 17.58], [-6.61, 3.67, 17.58], [-9.28, 3.67, 17.73], [-6.75, 0.11, 17.73], [-5.35, 5.67, 18.84], [-8.02, 5.67, 18.99], [-8.01, 1.89, 18.99], [-5.36, 7.56, 18.99], [-5.35, 3.78, 18.99], [-5.34, 1.89, 19.14], [-6.8, 3.86, 20.23], [-9.23, 7.48, 20.2], [-6.58, 7.48, 20.48], [-9.46, 3.85, 20.48], [-8.01, 1.89, 21.62], [-5.37, 1.91, 21.64], [-5.34, 5.68, 21.67], [-8.02, 3.79, 21.7], [-8.03, 7.54, 21.69], [-8.02, 5.66, 21.8], [-9.5, 7.56, 22.78], [-6.6, 3.77, 22.86], [-9.19, 3.73, 23.35], [-6.85, 0.05, 23.33], [-5.27, 5.7, 24.24], [-8.01, 5.68, 24.44], [-7.94, 1.92, 24.52], [-10.57, 7.54, 24.2], [-5.44, 3.82, 24.23], [-0.06, 1.82, 24.28], [-6.63, 3.98, 25.61], [-9.23, 7.52, 25.41], [-5.31, 5.65, 48.0], [-6.34, 0.4, 48.73], [-5.55, 1.51, 46.45], [-2.9, 1.49, 46.34], [-5.55, 5.31, 44.2], [-6.43, 0.26, 44.26], [-5.55, 1.51, 42.1], [-2.89, 1.5, 42.1], [-5.56, 5.29, 39.96], [-6.45, 0.24, 39.96], [-5.55, 1.51, 37.83], [-6.46, 4.02, 37.83], [-5.56, 5.29, 35.7], [-6.45, 0.24, 35.7], [-5.55, 1.51, 33.56], [-2.89, 1.5, 33.56], [-5.55, 5.28, 31.44], [-6.42, 0.22, 31.37], [-5.5, 1.36, 29.14], [-2.84, 1.59, 29.19], [-5.74, 5.11, 27.33], [-6.45, 0.11, 26.98], [-8.86, 0.62, 48.0], [-9.91, 2.92, 48.73], [-9.12, 4.03, 46.45], [-6.46, 4.01, 46.34], [-9.1, 0.27, 44.2], [-10.0, 2.78, 44.26], [-9.12, 4.03, 42.1], [-6.46, 4.02, 42.1], [-9.11, 0.25, 39.96], [-10.02, 2.76, 39.96], [-9.12, 4.03, 37.83], [-10.03, 6.53, 37.83], [-9.11, 0.25, 35.7], [-10.02, 2.76, 35.7], [-9.12, 4.03, 33.56], [-6.46, 4.02, 33.56], [-9.09, 0.28, 31.45], [-10.05, 2.77, 31.44], [-9.09, 4.1, 29.37], [-6.49, 3.84, 29.43], [-9.03, 0.49, 27.5], [-9.7, 3.05, 27.07], [-1.75, 3.14, 48.0], [-2.8, 5.43, 48.73], [-2.01, 6.55, 46.45], [-10.03, 6.53, 46.34], [-1.98, 2.79, 44.2], [-2.88, 5.3, 44.26], [-2.01, 6.55, 42.1], [-10.03, 6.53, 42.1], [-2.0, 2.77, 39.96], [-2.9, 5.28, 39.96], [-2.01, 6.55, 37.83], [-2.89, 1.5, 37.83], [-2.0, 2.77, 35.7], [-2.9, 5.28, 35.7], [-2.01, 6.55, 33.56], [-10.03, 6.53, 33.56], [-2.03, 2.77, 31.41], [-2.91, 5.28, 31.49], [-2.11, 6.65, 29.41], [-10.12, 6.56, 29.35], [-1.61, 3.29, 27.48], [-3.1, 5.39, 27.4]], "relaxed_positions_A": [[-3.68, 3.76, 7.27], [-1.68, 0.02, 7.28], [-10.69, 5.67, 8.18], [-2.69, 5.67, 8.2], [-2.68, 1.89, 8.24], [-0.23, 7.54, 8.37], [-10.48, 3.8, 8.37], [-10.68, 1.89, 8.31], [-1.45, 3.82, 9.38], [-3.92, 7.51, 9.39], [-1.21, 7.5, 9.88], [-4.16, 3.83, 9.88], [-2.67, 1.89, 10.86], [-10.68, 1.89, 10.97], [-10.69, 5.67, 10.99], [-2.68, 3.77, 10.96], [-2.67, 0.01, 10.96], [-2.69, 5.67, 11.06], [-4.12, 0.08, 12.18], [-1.23, 3.7, 12.18], [-3.88, 3.69, 12.45], [-1.47, 0.09, 12.45], [-0.02, 5.67, 13.49], [-2.68, 5.67, 13.64], [-2.67, 1.89, 13.64], [-0.02, 7.56, 13.64], [-0.01, 3.78, 13.64], [-0.01, 1.89, 13.79], [-1.42, 3.89, 14.9], [-3.95, 7.45, 14.9], [-1.28, 7.45, 15.05], [-4.09, 3.89, 15.05], [-2.67, 1.89, 16.17], [-0.01, 1.89, 16.32], [-0.02, 5.67, 16.32], [-2.68, 3.78, 16.32], [-2.69, 7.56, 16.32], [-2.68, 5.67, 16.47], [-4.08, 0.11, 17.58], [-1.27, 3.67, 17.58], [-3.94, 3.67, 17.73], [-1.41, 0.11, 17.73], [-0.02, 5.67, 18.84], [-2.68, 5.67, 18.99], [-2.67, 1.89, 18.99], [-0.02, 7.56, 18.99], [-0.01, 3.78, 18.99], [-0.01, 1.89, 19.14], [-1.47, 3.86, 20.19], [-3.89, 7.49, 20.17], [-1.24, 7.49, 20.45], [-4.13, 3.84, 20.45], [-2.66, 1.89, 21.59], [-10.67, 1.88, 21.66], [-0.03, 5.66, 21.67], [-2.67, 3.8, 21.65], [-2.71, 7.54, 21.64], [-2.7, 5.67, 21.71], [-4.2, 0.07, 22.74], [-1.17, 3.75, 22.76], [-3.89, 3.78, 23.2], [-1.48, 7.53, 23.18], [-0.05, 5.65, 24.32], [-2.68, 5.69, 24.41], [-2.7, 1.84, 24.26], [-5.18, 0.05, 24.34], [-0.16, 3.71, 24.3], [-5.34, 1.95, 24.33], [-1.67, 3.63, 25.34], [-3.63, 0.07, 25.28], [-9.02, 3.76, 7.27], [-7.02, 0.02, 7.28], [-5.35, 5.67, 8.18], [-8.03, 5.67, 8.2], [-8.02, 1.89, 8.24], [-5.57, 7.54, 8.37], [-5.14, 3.8, 8.37], [-5.34, 1.89, 8.31], [-6.79, 3.82, 9.38], [-9.26, 7.51, 9.39], [-6.55, 7.5, 9.88], [-9.5, 3.83, 9.88], [-8.01, 1.89, 10.86], [-5.34, 1.89, 10.97], [-5.35, 5.67, 10.99], [-8.02, 3.77, 10.96], [-8.01, 0.01, 10.96], [-8.03, 5.67, 11.06], [-9.46, 0.08, 12.18], [-6.57, 3.7, 12.18], [-9.22, 3.69, 12.45], [-6.81, 0.09, 12.45], [-5.35, 5.67, 13.49], [-8.02, 5.67, 13.64], [-8.01, 1.89, 13.64], [-5.36, 7.56, 13.64], [-5.35, 3.78, 13.64], [-5.34, 1.89, 13.79], [-6.76, 3.89, 14.9], [-9.29, 7.45, 14.9], [-6.62, 7.45, 15.05], [-9.43, 3.89, 15.05], [-8.01, 1.89, 16.17], [-5.34, 1.89, 16.32], [-5.35, 5.67, 16.32], [-8.02, 3.78, 16.32], [-8.03, 7.56, 16.32], [-8.02, 5.67, 16.47], [-9.42, 0.11, 17.58], [-6.61, 3.67, 17.58], [-9.28, 3.67, 17.73], [-6.75, 0.11, 17.73], [-5.35, 5.67, 18.84], [-8.02, 5.67, 18.99], [-8.01, 1.89, 18.99], [-5.36, 7.56, 18.99], [-5.35, 3.78, 18.99], [-5.34, 1.89, 19.14], [-6.81, 3.86, 20.22], [-9.23, 7.48, 20.2], [-6.58, 7.48, 20.48], [-9.47, 3.86, 20.48], [-8.01, 1.89, 21.62], [-5.36, 1.9, 21.66], [-5.34, 5.68, 21.68], [-8.02, 3.79, 21.7], [-8.03, 7.55, 21.7], [-8.02, 5.67, 21.81], [-9.5, 7.56, 22.79], [-6.59, 3.76, 22.86], [-9.19, 3.73, 23.34], [-6.84, 0.06, 23.32], [-5.3, 5.7, 24.25], [-8.01, 5.68, 24.44], [-7.94, 1.93, 24.54], [-10.57, 7.55, 24.21], [-5.45, 3.81, 24.24], [-0.05, 1.83, 24.28], [-6.65, 3.96, 25.6], [-9.23, 7.51, 25.43], [-5.32, 5.65, 48.02], [-6.34, 0.39, 48.75], [-5.55, 1.5, 46.47], [-2.9, 1.48, 46.36], [-5.55, 5.3, 44.22], [-6.43, 0.26, 44.28], [-5.55, 1.51, 42.12], [-2.9, 1.49, 42.12], [-5.57, 5.29, 39.99], [-6.45, 0.23, 39.99], [-5.55, 1.51, 37.85], [-6.46, 4.01, 37.85], [-5.57, 5.29, 35.72], [-6.45, 0.23, 35.72], [-5.55, 1.51, 33.58], [-2.9, 1.49, 33.58], [-5.54, 5.27, 31.47], [-6.42, 0.22, 31.38], [-5.49, 1.36, 29.15], [-2.84, 1.59, 29.18], [-5.75, 5.1, 27.34], [-6.45, 0.1, 26.98], [-8.86, 0.61, 48.02], [-9.91, 2.91, 48.75], [-9.12, 4.02, 46.47], [-6.47, 4.0, 46.36], [-9.1, 0.26, 44.22], [-10.0, 2.77, 44.28], [-9.12, 4.03, 42.12], [-6.46, 4.01, 42.12], [-9.11, 0.25, 39.99], [-10.02, 2.75, 39.99], [-9.12, 4.03, 37.85], [-10.03, 6.53, 37.85], [-9.11, 0.25, 35.72], [-10.02, 2.75, 35.72], [-9.12, 4.03, 33.58], [-6.46, 4.01, 33.58], [-9.1, 0.27, 31.46], [-10.06, 2.76, 31.46], [-9.07, 4.09, 29.4], [-6.48, 3.83, 29.47], [-9.02, 0.47, 27.52], [-9.71, 3.04, 27.11], [-1.75, 3.13, 48.02], [-2.8, 5.43, 48.75], [-2.01, 6.54, 46.47], [-10.03, 6.52, 46.36], [-1.99, 2.78, 44.22], [-2.89, 5.29, 44.28], [-2.01, 6.55, 42.12], [-10.03, 6.53, 42.12], [-2.0, 2.77, 39.99], [-2.91, 5.27, 39.99], [-2.01, 6.55, 37.85], [-2.9, 1.49, 37.85], [-2.0, 2.77, 35.72], [-2.91, 5.27, 35.72], [-2.01, 6.55, 33.58], [-10.03, 6.53, 33.58], [-2.04, 2.76, 31.43], [-2.91, 5.27, 31.51], [-2.12, 6.65, 29.43], [-10.12, 6.54, 29.37], [-1.6, 3.32, 27.51], [-3.1, 5.4, 27.4]], "largest_force_eV_per_A": 0.053}, "notes_on_the_results": {"warnings": ["LaAlO₃'s bare levels, and so the dipole, are those of its partly filled plane, and may be far from a real surface's. So may the line-up, where the crystals hardly bond.", "r²SCAN all but closes InAs's gap, so its edges are less sure."]}, "run_times": ["structure search with the learned potential PET-MAD and D3 (206 atoms): 470 s on 16 vCPUs (Intel Xeon).", "r²SCAN+rVV10 potentials and edges of a bulk crystal in our DFT code, 2 runs (2 to 10 atoms): 4 to 9 s each on 16 vCPUs (AMD EPYC, Intel Xeon).", "HSE06 band edges of a bulk crystal in our DFT code, 2 runs (2 to 10 atoms): 6 s each on 16 vCPUs (AMD EPYC).", "r²SCAN+rVV10 relaxation of a slab in our DFT code, 7 runs (66 to 206 atoms): 76 to 503 s each on 16 vCPUs (AMD EPYC, Intel Xeon).", "r²SCAN+rVV10 single point of a slab in our DFT code, 7 runs (66 to 206 atoms): 45 to 394 s each on 16 vCPUs (AMD EPYC, Intel Xeon)."]}